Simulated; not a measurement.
{"formula": "Sc2PdSn", "space_group": "P2_1/m", "property": "orbital make-up of the electronic states", "method": {"name": "r²SCAN, with Löwdin's projections of the states", "program": "our DFT code", "known_error": "In our tests on 61 crystals, our DFT code and VASP agreed within 0.05 eV on a centre and 1 point on a share nine times in ten, but another choice of orbitals often changes a share by 10 to 60% of itself, and typically moves a centre by 0.1 eV, or by 0.3 for an early metal's d and 0.7 for a metal's p."}, "notes": ["Our DFT code projects the states on free atoms' orbitals, made orthogonal by Löwdin's method, and our own script averages over energy, so counts and shares are approximate.", "A shell's centre is the mean energy of the middle 80% of its filled states, over all its element's atoms, and its marks are the means around their 10% and 90% points. Its count includes its share of the bonds, so a formally empty shell has one too.", "Energies are from the Fermi level, and states are counted down to −12 eV, or −17 for Sc 3d, Sn 5s and Sn 5p. A shell may have gaps between its marks, so its centre is a mean and needn't be a level. Weight in a distant band can pull a mark far out, and the centre too.", "Densities of states are of both spins, and are converged to about 5%, except beside narrow peaks and in dips. Those at the Fermi level are averaged over about 0.1 eV, so beside a steep edge they take in its tail.", "The rest of the states lies in shells that aren't named, such as most elements' outer s, or in no orbital, as between the atoms. Most metals' empty p shells aren't projected on, so their neighbours' counts and shares take in part of that weight.", "The d shell of Sc is wide enough to take in part of the neighbours' states, so its weight in the filled states and at the Fermi level can be too high.", "These states are calculated without spin–orbit coupling, which would split Sn 5p."], "values": {"filled_shells": {"Sc 3d": {"electrons_per_atom": 1.8, "centre_eV": -2.01, "lower_mark_eV": -4.9, "upper_mark_eV": -0.5}, "Pd 4d": {"electrons_per_atom": 9.2, "centre_eV": -3.73, "lower_mark_eV": -4.4, "upper_mark_eV": -2.7}, "Sn 5s": {"electrons_per_atom": 1.4, "centre_eV": -7.83, "lower_mark_eV": -8.9, "upper_mark_eV": -3.3}, "Sn 5p": {"electrons_per_atom": 3.4, "centre_eV": -2.62, "lower_mark_eV": -4.8, "upper_mark_eV": -0.8}}, "states_at_the_fermi_level_per_eV_per_atom": 0.28, "mean_states_per_eV_per_atom_in_ranges_from_the_fermi_level": {"−1.5 to 0 eV": 0.58, "−0.3 to 0 eV": 0.26, "0 to 0.3 eV": 0.62, "0 to 1.5 eV": 0.94}, "shares_at_the_fermi_level_percent": {"Sc 3d": 71, "Sn 5p": 8, "Pd 4d": 8, "Sn 5s": 1, "the rest": 13}, "states_at_the_fermi_level_per_eV_per_atom_of_its_element": {"Sc 3d": 0.4, "Pd 4d": 0.086, "Sn 5s": 0.008, "Sn 5p": 0.087}}, "structure": {"cell": {"a": 5.715, "b": 4.438, "c": 7.113, "beta": 111.69}, "sites": [["Sc", "2e", 0.172, 0.25, 0.4365], ["Sc", "2e", 0.2506, 0.25, 0.9202], ["Pd", "2e", 0.6442, 0.25, 0.3132], ["Sn", "2e", 0.6933, 0.25, 0.7755]], "relaxed_in": "r²SCAN", "starting_structure": "a guess, made by putting other elements into a known structure and scaling its cell"}, "ground_state": {"method": "r²SCAN", "program": "our DFT code", "energy_above_hull_meV_per_atom": 28, "magnetic_order": "none"}, "notes_on_the_results": {"notes": ["Within 1.5 eV of the Fermi level the density of states, per eV and atom and averaged over about 0.1 eV, is highest (1.22) at +1.00 eV. Within 1.5 eV of the Fermi level it is lowest (0.24) at −0.10 eV."]}, "run_times": {"this_property": ["Our DFT code, r²SCAN single point with density of states (8 atoms, 336 k-points, 1,950-point k-mesh for the density of states): 35 s on 16 vCPUs (AMD EPYC)."]}}